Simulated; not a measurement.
{"material": "P6₃/mmc BN(0001) on R-3m RbErO₂(0001)", "family": "junctions of semiconductors and insulators", "design": {"substrate": "RbErO2", "film": "BN", "fit": 1}, "method": "One abrupt interface between two stoichiometric slabs in vacuum, at 0 K, with the film strained to the substrate. Indices are on the axes of each space group's standard setting. Each crystal was relaxed beforehand in r²SCAN+rVV10 in VASP. The learned potential PET-MAD ranked its faces and endings, and with D3 chose the arrangement, and but for magnetic metals and some other magnets set the film's thinning and inner displacements and each slab's far face, which DFT holds as they are. r²SCAN+rVV10 in our DFT code (PAW, 480 eV, dipole correction) relaxed up to 6 Å on each side of the interface, and the same atoms of each slab alone, for up to three pairs of endings. The values are those of the pair with the highest work of separation less the cost of its two cuts, which is the potential's less what the bare slabs gain in DFT. Band edges are those of the unstrained bulk crystals in HSE06, plus any spin–orbit shift from r²SCAN in VASP, lined up by the atoms' potentials in each slab's middle, and followed to the interface along any field there.", "check_against_measurements": {"summary": "The valence offsets were compared with published measurements on 103 pairs, whatever face was measured, and the conduction offsets on 40, many of them derived from measured gaps. They were 0.91 and 0.93 eV off (root mean square). Half of the valence offsets were within 0.38 eV, but 19 missed by over 1 eV, and the worst by 3.9 eV. Sorted afterwards, those with a face that is said to be made neutral by a partly filled plane, or with a warning of a field, did no better than predicting no change, and those with a gap of over 6 eV were about 1.2 eV off. The work and the dipole are unchecked. About a fifth of the library was added after this comparison: most of its magnets, ordered alloys and semimetals, every crystal of over 24 atoms, and those with Pr, Nd or a noble gas.", "properties": {"valence offset": {"bar": "missed, with a mean error in a change of 0.92 eV, against a bar of 0.35 and 1.76 for predicting no change", "least_change_taken_as_resolved": "0.95 eV"}, "conduction offset": {"bar": "missed, with a mean error in a change of 0.70 eV, against a bar of 0.35 and 1.42 for predicting no change", "least_change_taken_as_resolved": "0.95 eV"}}}, "known_limit": "Where our DFT code holds a lanthanide's 4f shell in the core, it uses pslibrary's PAW files with an added f projector. That projector was set by agreement with VASP, so a repeat in VASP isn't wholly independent.", "warnings": ["The 4f electrons of Er are held in the core, as for a trivalent atom, by pslibrary's PAW files with an added f projector that was set by agreement with VASP.", "Nothing tests how far the two crystals would react in time, or whether this interface could be grown. Other faces, endings or oxygen contents can give very different values."], "caution": "Some of these results are doubtful; see the notes after them.", "substrate": {"formula": "RbErO2", "space_group": "R-3m", "lattice_lengths_A": [3.425, 3.425, 19.4], "face": "(0001)", "cells_in_the_ending": 2, "outer_planes_before_relaxing": "Rb, O₂ at 2.1 Å", "on_the_relaxed_bare_face": "each element's outermost atom lies at a depth of 0.0 Å for Rb, 1.8 Å for O and 2.9 Å for Er", "hse06_gap_eV": 5.09, "r2scan_rvv10_gap_without_spin_orbit_coupling_eV": 4.09, "spin_orbit_coupling_included": true, "bare_ionisation_energy_eV": 2.19, "bare_electron_affinity_eV": -2.9}, "film": {"formula": "BN", "space_group": "P6_3/mmc", "lattice_lengths_A": [2.502, 2.502, 6.471], "face": "(0001)", "cells_in_the_ending": 1, "outer_planes_before_relaxing": "BN, BN at 3.2 Å", "on_the_relaxed_bare_face": "each element's outermost atom lies at a depth of 0.0 Å for N and 0.0 Å for B", "note": "The lattice lengths are the unstrained crystal's, and the bare levels the strained film's.", "hse06_gap_eV": 5.52, "r2scan_rvv10_gap_without_spin_orbit_coupling_eV": 4.72, "spin_orbit_coupling_included": false, "bare_ionisation_energy_eV": 7.1, "bare_electron_affinity_eV": 1.58}, "fit": "7 cells of BN(0001) on 4 of RbErO₂(0001), with [1-540] along [1-210], in 40.6 Å² and 132 atoms; the film is strained by +3.5% and +3.5% in the plane and +0.4% along its normal", "values": {"valence_offset_eV": -4.6, "conduction_offset_eV": -4.17, "work_of_separation_J_per_m2": 0.19, "shortest_distance_across_A": 3.68, "interface_dipole_eV": 0.31, "alignment": "staggered (type II), with the lower conduction edge in BN and the higher valence edge in RbErO₂"}, "standard_errors": {}, "definitions": {"valence_offset_eV": "The film's valence edge less the substrate's.", "conduction_offset_eV": "The film's conduction edge less the substrate's.", "work_of_separation_J_per_m2": "The energy to part the interface into two relaxed slabs, with the film still strained.", "shortest_distance_across_A": "The shortest distance between an atom of the substrate and one of the film.", "interface_dipole_eV": "How far joining raises the film's levels against the substrate's, from where a common vacuum level puts them."}, "search": ["the learned potential PET-MAD, with D3's dispersion, relaxed 32 placings, and has a work of separation of 0.36 J/m² for this one", "RbErO₂(0001) is made neutral by a partly filled outer plane, and ends, before relaxing and in 2 cells of its face, in Rb, O₂ at 2.1 Å", "BN ends, before relaxing and in one cell of its face, in BN, BN at 3.2 Å", "the potential has no spin, and was given Y in place of Er"], "other_endings": [], "bonding": "shortest distance across 3.68 Å (B–Rb, the film's atom first); contacts within 1.17 times their covalent radii and 0.7 Å of both atoms' shortest: none", "structure": {"cell_A": [[-6.85, 0.0, 0.0], [3.425, -5.932, 0.0], [0.0, 0.0, 53.76]], "symbols": "Rb O O Er Er O O Rb Rb O O Er Er O O Rb Rb O O Er Er O O Rb Rb O O Er Er O O Rb Rb O O Er Er O O Rb Rb O O Er Er O O Rb B N B N B N B N B N B N B N B N B N B N B N B N B N B N B N B N B N B N B N B N B N B N B N B N B N B N B N B N B N B N B N B N B N B N B N B N B N B N B N B N B N B N", "substrate_atoms": 48, "positions_from_the_learned_potential_A": [[-1.84, -3.04, 7.18], [-3.38, -3.93, 9.14], [-0.07, -3.99, 9.03], [0.01, -1.97, 10.13], [-1.73, -4.95, 10.28], [-1.69, -2.95, 11.42], [-0.04, -0.02, 11.37], [0.0, -3.95, 13.47], [-3.42, -3.95, 13.47], [-1.71, -4.94, 15.57], [-0.0, -1.98, 15.57], [-3.42, -5.93, 16.7], [-1.71, -2.97, 16.7], [0.0, -3.95, 17.83], [-3.42, -3.95, 17.83], [0.0, -1.98, 19.93], [-1.71, -4.94, 19.93], [-1.73, -2.98, 21.94], [-5.1, -2.95, 21.98], [-3.43, -3.96, 23.25], [0.01, -3.95, 23.11], [-0.04, -2.0, 24.22], [-1.65, -4.91, 24.32], [-1.58, -2.89, 26.21], [-3.55, -0.08, 7.18], [-5.1, -0.96, 9.14], [-1.78, -1.02, 9.03], [1.72, -4.94, 10.13], [-3.44, -1.98, 10.28], [0.02, -5.92, 11.42], [1.67, -2.98, 11.37], [-1.71, -0.99, 13.47], [-5.14, -0.99, 13.47], [-3.42, -1.98, 15.57], [1.71, -4.94, 15.57], [-5.14, -2.97, 16.7], [0.0, -5.93, 16.7], [-1.71, -0.99, 17.83], [-5.14, -0.99, 17.83], [1.71, -4.94, 19.93], [-3.42, -1.98, 19.93], [-3.44, -0.01, 21.93], [-3.39, -5.91, 21.98], [-5.14, -1.0, 23.24], [-1.7, -0.98, 23.1], [1.67, -4.97, 24.23], [-3.36, -1.94, 24.32], [0.08, -5.91, 26.23], [1.17, -4.87, 46.57], [-1.76, -0.36, 46.58], [-1.77, -0.36, 43.19], [1.16, -4.88, 43.19], [1.16, -4.87, 39.77], [-1.78, -0.35, 39.77], [-1.78, -0.35, 36.53], [1.16, -4.87, 36.53], [1.15, -4.87, 33.13], [-1.79, -0.35, 33.12], [-1.78, -0.33, 29.78], [1.15, -4.86, 29.76], [-0.3, -0.64, 46.57], [0.19, -2.05, 46.58], [0.18, -2.05, 43.19], [-0.3, -0.64, 43.19], [-0.31, -0.64, 39.77], [0.18, -2.05, 39.77], [0.18, -2.05, 36.53], [-0.31, -0.64, 36.53], [-0.32, -0.64, 33.13], [0.17, -2.05, 33.12], [0.17, -2.03, 29.77], [-0.32, -0.62, 29.76], [-3.23, -4.03, 46.57], [-2.74, -5.44, 46.58], [-2.75, -5.44, 43.19], [-3.24, -4.03, 43.19], [-3.24, -4.03, 39.77], [-2.75, -5.44, 39.77], [-2.75, -5.44, 36.53], [-3.24, -4.03, 36.53], [-3.25, -4.03, 33.13], [-2.76, -5.44, 33.12], [-2.77, -5.42, 29.77], [-3.25, -4.01, 29.76], [-5.19, -2.33, 46.57], [2.15, -3.74, 46.58], [2.14, -3.74, 43.19], [-5.2, -2.33, 43.19], [-5.2, -2.33, 39.77], [2.14, -3.74, 39.77], [2.14, -3.74, 36.53], [-5.2, -2.33, 36.53], [-5.21, -2.33, 33.13], [2.13, -3.74, 33.12], [2.13, -3.72, 29.76], [-5.21, -2.31, 29.76], [-1.27, -5.72, 46.57], [-4.21, -1.2, 46.58], [-4.22, -1.2, 43.19], [-1.28, -5.72, 43.19], [-1.29, -5.72, 39.77], [-4.22, -1.2, 39.77], [-4.22, -1.2, 36.53], [-1.29, -5.72, 36.53], [-1.3, -5.72, 33.13], [-4.23, -1.2, 33.12], [-4.23, -1.18, 29.77], [-1.3, -5.7, 29.76], [-0.79, -3.18, 46.57], [-0.3, -4.59, 46.58], [-0.3, -4.59, 43.19], [-0.79, -3.18, 43.19], [-0.8, -3.18, 39.77], [-0.31, -4.59, 39.77], [-0.31, -4.59, 36.53], [-0.8, -3.18, 36.53], [-0.81, -3.18, 33.13], [-0.32, -4.59, 33.12], [-0.32, -4.57, 29.78], [-0.81, -3.16, 29.76], [-2.74, -1.49, 46.57], [-2.25, -2.9, 46.58], [-2.26, -2.9, 43.19], [-2.75, -1.49, 43.19], [-2.75, -1.48, 39.77], [-2.26, -2.9, 39.77], [-2.26, -2.9, 36.53], [-2.75, -1.48, 36.53], [-2.76, -1.48, 33.13], [-2.27, -2.89, 33.12], [-2.28, -2.88, 29.78], [-2.76, -1.47, 29.76]], "relaxed_positions_A": [[-1.84, -3.04, 7.18], [-3.38, -3.93, 9.14], [-0.07, -3.99, 9.03], [0.01, -1.97, 10.13], [-1.73, -4.95, 10.28], [-1.69, -2.95, 11.42], [-0.04, -0.02, 11.37], [0.0, -3.95, 13.47], [-3.42, -3.95, 13.47], [-1.71, -4.94, 15.57], [0.0, -1.98, 15.57], [-3.42, -5.93, 16.7], [-1.71, -2.97, 16.7], [0.0, -3.95, 17.83], [-3.42, -3.95, 17.83], [0.0, -1.98, 19.93], [-1.71, -4.94, 19.93], [-1.74, -2.98, 22.02], [-5.1, -2.95, 22.07], [-3.44, -3.96, 23.25], [0.01, -3.95, 23.11], [-0.05, -2.0, 24.24], [-1.65, -4.91, 24.35], [-1.6, -2.9, 26.13], [-3.55, -0.08, 7.18], [-5.1, -0.96, 9.14], [-1.78, -1.02, 9.03], [1.72, -4.94, 10.13], [-3.44, -1.98, 10.28], [0.02, -5.92, 11.42], [1.67, -2.98, 11.37], [-1.71, -0.99, 13.47], [-5.14, -0.99, 13.47], [-3.42, -1.98, 15.57], [1.71, -4.94, 15.57], [-5.14, -2.97, 16.7], [0.0, -5.93, 16.7], [-1.71, -0.99, 17.83], [-5.14, -0.99, 17.83], [1.71, -4.94, 19.93], [-3.42, -1.98, 19.93], [-3.45, -0.02, 22.02], [-3.39, -5.91, 22.07], [-5.15, -1.0, 23.25], [-1.7, -0.98, 23.11], [1.66, -4.97, 24.24], [-3.36, -1.94, 24.35], [0.11, -5.87, 26.13], [1.15, -4.89, 46.37], [-1.78, -0.37, 46.37], [-1.79, -0.37, 42.99], [1.14, -4.89, 42.99], [1.14, -4.89, 39.57], [-1.8, -0.37, 39.57], [-1.8, -0.37, 36.32], [1.14, -4.89, 36.32], [1.16, -4.87, 33.07], [-1.78, -0.35, 33.06], [-1.79, -0.35, 29.74], [1.15, -4.87, 29.74], [-0.32, -0.65, 46.37], [0.17, -2.06, 46.37], [0.16, -2.06, 42.99], [-0.32, -0.65, 42.99], [-0.33, -0.65, 39.57], [0.16, -2.06, 39.57], [0.16, -2.06, 36.32], [-0.33, -0.65, 36.32], [-0.31, -0.63, 33.07], [0.18, -2.04, 33.06], [0.17, -2.04, 29.74], [-0.32, -0.63, 29.74], [-3.25, -4.04, 46.37], [-2.76, -5.45, 46.37], [-2.77, -5.45, 42.99], [-3.26, -4.04, 42.99], [-3.26, -4.04, 39.57], [-2.77, -5.45, 39.57], [-2.77, -5.45, 36.32], [-3.26, -4.04, 36.32], [-3.25, -4.02, 33.07], [-2.76, -5.43, 33.07], [-2.77, -5.43, 29.74], [-3.26, -4.02, 29.74], [-5.21, -2.35, 46.37], [2.13, -3.76, 46.37], [2.12, -3.76, 42.99], [-5.22, -2.35, 42.99], [-5.22, -2.34, 39.57], [2.12, -3.76, 39.57], [2.12, -3.76, 36.32], [-5.22, -2.34, 36.32], [-5.2, -2.32, 33.07], [2.13, -3.74, 33.07], [2.13, -3.74, 29.74], [-5.21, -2.32, 29.75], [-1.29, -5.74, 46.37], [-4.23, -1.22, 46.37], [-4.24, -1.22, 42.99], [-1.3, -5.74, 42.99], [-1.31, -5.73, 39.57], [-4.24, -1.21, 39.57], [-4.24, -1.21, 36.32], [-1.31, -5.73, 36.32], [-1.29, -5.71, 33.07], [-4.23, -1.19, 33.06], [-4.24, -1.2, 29.74], [-1.3, -5.71, 29.74], [-0.81, -3.19, 46.37], [-0.32, -4.61, 46.37], [-0.33, -4.61, 42.99], [-0.81, -3.19, 42.99], [-0.82, -3.19, 39.57], [-0.33, -4.6, 39.57], [-0.33, -4.6, 36.32], [-0.82, -3.19, 36.32], [-0.8, -3.17, 33.07], [-0.31, -4.58, 33.06], [-0.32, -4.58, 29.75], [-0.81, -3.17, 29.74], [-2.76, -1.5, 46.37], [-2.27, -2.91, 46.37], [-2.28, -2.91, 42.99], [-2.77, -1.5, 42.99], [-2.77, -1.5, 39.57], [-2.28, -2.91, 39.57], [-2.28, -2.91, 36.32], [-2.77, -1.5, 36.32], [-2.76, -1.48, 33.07], [-2.27, -2.89, 33.06], [-2.28, -2.89, 29.75], [-2.77, -1.48, 29.74]], "largest_force_eV_per_A": 0.019}, "notes_on_the_results": {"warnings": ["Alone, the slab of RbErO₂ has states deep in its gap, as a face that isn't fully reconstructed does. Its bare levels, the dipole and the work may therefore be far from a real surface's, and so may the line-up where the crystals hardly bond.", "In the slab of BN, the elements' potentials have shifted from the bulk's by amounts that differ by 0.32 eV, and their mean places its edges."]}, "run_times": ["structure search with the learned potential PET-MAD and D3 (132 atoms): 504 s on 16 vCPUs (AMD EPYC).", "r²SCAN+rVV10 potentials and edges of a bulk crystal in our DFT code, 2 runs (4 atoms): 3 to 5 s each on 16 vCPUs (AMD EPYC).", "HSE06 band edges of a bulk crystal in our DFT code (4 atoms): 30 s on 16 vCPUs (Intel Xeon).", "HSE06 band edges of a bulk crystal in our DFT code (4 atoms): 4 s on 16 vCPUs (AMD EPYC).", "r²SCAN+rVV10 relaxation of a slab in our DFT code, 3 runs (48 to 132 atoms): 40 to 1,052 s each on 16 vCPUs (AMD EPYC, Intel Xeon).", "r²SCAN+rVV10 single point of a slab in our DFT code, 3 runs (48 to 132 atoms): 24 to 215 s each on 16 vCPUs (AMD EPYC, Intel Xeon)."]}